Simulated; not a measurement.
{"formula": "Ag4MnGe2S7", "space_group": "Cc", "property": "surface energy and band edges", "of": {"face": "(1 0 0)", "terminations": ["S, with Mn at 0.24 Å beneath it as cut", "Ag, with S at 0.87 Å beneath it as cut"]}, "method": {"name": "r²SCAN on a slab", "program": "dft"}, "notes": ["The cut breaks 8.5 Ag–S (2.50 to 2.66 Å) and 2.8 Mn–S (2.39 Å) bonds per nm², for the two new faces together.", "The slab's two sides differ, so its energy and stress are their means, and any pair of numbers is in the order of the terminations.", "The slab is bare and stoichiometric. A learned potential (PET-OMat) chose its cut.", "The remaining notes are on the crystal's structure and ground state.", "r²SCAN can choose the wrong magnetic order, or give one to a crystal that really has none."], "caution": "Some of these results are doubtful; see the notes after them.", "structure": {"cell": {"a": 17.499, "b": 6.776, "c": 10.463, "beta": 93.29}, "sites": [["Ag", "4a", 0, 0.1222, 0], ["Ag", "4a", 0.0596, 0.3164, 0.3444], ["Ag", "4a", 0.2143, 0.3017, 0.0687], ["Ag", "4a", 0.2771, 0.1676, 0.4489], ["Mn", "4a", 0.4307, 0.1805, 0.1574], ["Ge", "4a", 0.1408, 0.1731, 0.7396], ["Ge", "4a", 0.3533, 0.3265, 0.7943], ["S", "4a", 0.0495, 0.2073, 0.582], ["S", "4a", 0.1042, 0.3332, 0.9072], ["S", "4a", 0.1745, 0.135, 0.2705], ["S", "4a", 0.245, 0.3348, 0.6575], ["S", "4a", 0.3353, 0.1785, 0.9788], ["S", "4a", 0.3846, 0.3615, 0.3368], ["S", "4a", 0.4443, 0.1753, 0.6916]], "relaxed_in": "r²SCAN", "starting_structure": "a guess, made by putting other elements into another crystal's structure, and relaxing or resizing it with learned potentials", "slab": {"atoms": 168, "thickness_A": 26.2, "surface_cell": {"a": 10.46, "b": 13.55, "gamma": 90.0}}}, "values": {"mean_surface_energy_J_per_m2": null, "ionisation_energy_eV": null, "electron_affinity_eV": null}, "ground_state": {"method": "r²SCAN", "program": "dft", "energy_above_hull_meV_per_atom": 1, "magnetic_order": "antiferromagnetic"}, "notes_on_the_results": {"notes": ["As cut, the slab has an electric field inside, from a polar cut or from charge that passes between its sides, and it wasn't relaxed. Another termination of this face needn't have one. Such a field tilts a slab's levels, and makes its energy depend on its thickness. So its figures are unreliable, and none is given as a value.", "The remaining notes are on the crystal's structure and ground state.", "Without a U, the gap in r²SCAN of a compound with moments on an open d shell can be several times too narrow."], "on_the_method": {"known_error": "None applies, since it gives no value."}}, "run_times": {"this_property": ["The learned potential PET-OMat, first guess at the structure, which DFT may not use (56 atoms): 11 s on 4 vCPUs (AMD EPYC).", "The learned potential PET-OMat, screening and relaxations of candidate slabs, 8 runs: from 8 s (at most 96 atoms) to 12 min (at most 173 atoms, 12 faces) on 16 vCPUs (AMD EPYC), summing to 23 min.", "r²SCAN single point, 25 runs (spin-polarised): from 36 s (56 atoms, 12 k-points) to 13 min (56 atoms, 160 k-points) on 16 vCPUs, summing to 1.9 h.", "r²SCAN single point, 8 runs (spin-polarised): from 12 min (168 atoms, 16 k-points, cell with vacuum) to 54 min (168 atoms, 24 k-points, cell with vacuum) on 32 vCPUs, summing to 3.4 h.", "r²SCAN relaxation in a fixed cell, 4 runs (spin-polarised, cell with vacuum): from 2.6 min (56 atoms, 4 k-points, 6 steps) to 5.6 min (112 atoms, 2 k-points, 6 steps) on 16 vCPUs, summing to 17 min.", "r²SCAN single point with band energies, 3 runs (spin-polarised): from 59 s (56 atoms, 8 k-points, bands at 1 k-point) to 16 min (168 atoms, 4 k-points, bands at 14 k-points, cell with vacuum) on 16 vCPUs, summing to 29 min.", "HSE06 single point with band energies (56 atoms, 4 k-points, bands at 1 k-point, spin-polarised): 1.9 min on 32 vCPUs (AMD EPYC).", "HSE06 single point, 2 runs (spin-polarised, cell with vacuum): 6.5 min (112 atoms, 1 k-point) and 11 min (56 atoms, 4 k-points) on 16 vCPUs (Intel Xeon).", "Together these used 164 vCPU-hours.", "These runs were for 10 cuts of its faces together."]}}